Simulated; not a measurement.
{"series": "N replaced by 3 X (1.4 per nm², or 1/8 for each (1×1) cell of the unreconstructed face), on bare TiN(100)", "what_changes": "the halogen X", "about": "These values are gathered from the members' own records, and the series may have further members that aren't given here. A pair of members is compared in the methods that have both. The methods disagree on it if two put it in opposite orders, each by more than any stated margin, and it's otherwise too close to tell if one is within that margin. Signs are counted likewise. A percentage is null where the mean size is within the margin. Agreement between methods doesn't show that they're right.", "quantities": [{"quantity": "the mean energy of N(surface) + 3 HX(g) → 3 X(surface) + NH₃(g), in eV", "methods_and_checks": ["r²SCAN+rVV10, on the lowest structures that a search on learned potentials and DFT's relaxations found. A mean or a change counts from the starting surface. RPBE and rev-vdW-DF2 are single points on the r²SCAN+rVV10 structures and lattice, and of those only rev-vdW-DF2 has dispersion. The cell keeps the untreated lattice, so a modified layer can be strained. Energies have no zero-point, thermal or spin–orbit terms, and none is a barrier. These values haven't been checked against measurements."], "members": [{"member": "F", "note": "The added atoms lie on the surface, and break none of its back bonds.", "r²SCAN+rVV10": -3.57, "RPBE": -2.68, "rev-vdW-DF2": -3.06}, {"member": "Cl", "note": "The added atoms lie on the surface, and break none of its back bonds.", "r²SCAN+rVV10": -3.68, "RPBE": -2.62, "rev-vdW-DF2": -3.25}], "agreement": {"margin": 0.03, "all methods": {"on_each_member's_sign": {"agree": 2, "disagree": 0}, "on_each_pair's_order": {"agree": 0, "disagree": 1}}, "RPBE against r²SCAN+rVV10": {"on_each_member's_sign": {"agree": 2, "disagree": 0}, "on_each_pair's_order": {"agree": 0, "disagree": 1}, "mean_difference": 0.975, "mean_absolute_difference_as_percent_of_the_mean_size": 26.9, "mean_absolute_difference_in_changes_between_members_as_percent_of_their_mean_size": 154.5}, "rev-vdW-DF2 against r²SCAN+rVV10": {"on_each_member's_sign": {"agree": 2, "disagree": 0}, "on_each_pair's_order": {"agree": 1, "disagree": 0}, "mean_difference": 0.47, "mean_absolute_difference_as_percent_of_the_mean_size": 13.0, "mean_absolute_difference_in_changes_between_members_as_percent_of_their_mean_size": 72.7}}}, {"quantity": "the change of the work function, in eV", "methods_and_checks": ["r²SCAN+rVV10, on the lowest structures that a search on learned potentials and DFT's relaxations found. A mean or a change counts from the starting surface. RPBE and rev-vdW-DF2 are single points on the r²SCAN+rVV10 structures and lattice, and of those only rev-vdW-DF2 has dispersion. The cell keeps the untreated lattice, so a modified layer can be strained. Energies have no zero-point, thermal or spin–orbit terms, and none is a barrier. These values haven't been checked against measurements."], "members": [{"member": "F", "r²SCAN+rVV10": 1.5, "RPBE": 1.49, "rev-vdW-DF2": 1.4}, {"member": "Cl", "r²SCAN+rVV10": 2.33, "RPBE": 2.32, "rev-vdW-DF2": 2.11}], "agreement": {"margin": 0.03, "all methods": {"on_each_member's_sign": {"agree": 2, "disagree": 0}, "on_each_pair's_order": {"agree": 1, "disagree": 0}}, "RPBE against r²SCAN+rVV10": {"on_each_member's_sign": {"agree": 2, "disagree": 0}, "on_each_pair's_order": {"agree": 1, "disagree": 0}, "mean_difference": -0.01, "mean_absolute_difference_as_percent_of_the_mean_size": 0.5, "mean_absolute_difference_in_changes_between_members_as_percent_of_their_mean_size": 0.0}, "rev-vdW-DF2 against r²SCAN+rVV10": {"on_each_member's_sign": {"agree": 2, "disagree": 0}, "on_each_pair's_order": {"agree": 1, "disagree": 0}, "mean_difference": -0.16, "mean_absolute_difference_as_percent_of_the_mean_size": 8.4, "mean_absolute_difference_in_changes_between_members_as_percent_of_their_mean_size": 14.5}}}, {"quantity": "the energy to take off TiX(g), in eV", "methods_and_checks": ["r²SCAN+rVV10. Each value is one local removal from the lowest structure that a search found, with ligands from within 5 Å. What stays behind was only relaxed, so a value is an upper bound, and can jump by several eV between members with the atom that was within reach and how well its hole heals. All the methods share those structures, so their agreement doesn't make such a jump a trend in etching. None has been checked against a measurement. RPBE and rev-vdW-DF2 are single points on the r²SCAN+rVV10 structures and lattice, and of those only rev-vdW-DF2 has dispersion. The cell keeps the untreated lattice, so a modified layer can be strained. Energies have no zero-point, thermal or spin–orbit terms, and none is a barrier."], "members": [{"member": "F", "note": "Bonds cut: 5 Ti–N and 2 Ti–F. It had 1 of its 1 ligand, but by the net change it left 1 of those behind, and took 1 from other atoms.", "r²SCAN+rVV10": 6.52, "RPBE": 5.42, "rev-vdW-DF2": 6.78}, {"member": "Cl", "note": "Bonds cut: 5 Ti–N. It had 1 of its 1 ligand already.", "r²SCAN+rVV10": 7.45, "RPBE": 6.39, "rev-vdW-DF2": 7.82}], "agreement": {"margin": 0.03, "all methods": {"on_each_member's_sign": {"agree": 2, "disagree": 0}, "on_each_pair's_order": {"agree": 1, "disagree": 0}}, "RPBE against r²SCAN+rVV10": {"on_each_member's_sign": {"agree": 2, "disagree": 0}, "on_each_pair's_order": {"agree": 1, "disagree": 0}, "mean_difference": -1.08, "mean_absolute_difference_as_percent_of_the_mean_size": 15.5, "mean_absolute_difference_in_changes_between_members_as_percent_of_their_mean_size": 4.3}, "rev-vdW-DF2 against r²SCAN+rVV10": {"on_each_member's_sign": {"agree": 2, "disagree": 0}, "on_each_pair's_order": {"agree": 1, "disagree": 0}, "mean_difference": 0.315, "mean_absolute_difference_as_percent_of_the_mean_size": 4.5, "mean_absolute_difference_in_changes_between_members_as_percent_of_their_mean_size": 11.8}}}]}